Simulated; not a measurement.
{"material": "F-43m ZnTe(110) on R-3m CuInO₂(01-12)", "family": "junctions of semiconductors and insulators", "design": {"substrate": "CuInO2", "film": "ZnTe", "fit": 1}, "method": "One abrupt interface between two stoichiometric slabs in vacuum, at 0 K, with the film strained to the substrate. Indices are on the axes of each space group's standard setting. Each crystal was relaxed beforehand in r²SCAN+rVV10 in VASP. The learned potential PET-MAD ranked its faces and endings, and with D3 chose the arrangement, and but for magnetic metals and some other magnets set the film's thinning and inner displacements and each slab's far face, which DFT holds as they are. r²SCAN+rVV10 in our DFT code (PAW, 480 eV, dipole correction) relaxed up to 6 Å on each side of the interface, and the same atoms of each slab alone, for up to three pairs of endings. The values are those of the pair with the highest work of separation less the cost of its two cuts, which is the potential's less what the bare slabs gain in DFT. Band edges are those of the unstrained bulk crystals in HSE06, plus any spin–orbit shift from r²SCAN in VASP, lined up by the atoms' potentials in each slab's middle, and followed to the interface along any field there.", "check_against_measurements": {"summary": "The valence offsets were compared with published measurements on 103 pairs, whatever face was measured, and the conduction offsets on 40, many of them derived from measured gaps. They were 0.91 and 0.93 eV off (root mean square). Half of the valence offsets were within 0.38 eV, but 19 missed by over 1 eV, and the worst by 3.9 eV. Sorted afterwards, those with a face that is said to be made neutral by a partly filled plane, or with a warning of a field, did no better than predicting no change, and those with a gap of over 6 eV were about 1.2 eV off. The work and the dipole are unchecked. About a fifth of the library was added after this comparison: most of its magnets, ordered alloys and semimetals, every crystal of over 24 atoms, and those with Pr, Nd or a noble gas.", "properties": {"valence offset": {"bar": "missed, with a mean error in a change of 0.92 eV, against a bar of 0.35 and 1.76 for predicting no change", "least_change_taken_as_resolved": "0.95 eV"}, "conduction offset": {"bar": "missed, with a mean error in a change of 0.70 eV, against a bar of 0.35 and 1.42 for predicting no change", "least_change_taken_as_resolved": "0.95 eV"}}}, "known_limit": "Our DFT code often warns that a k-mesh, which is shifted off Γ, lacks the crystal's symmetry. For 107 bulk crystals with that warning, the HSE06 gaps were within 0.1 eV of VASP's. Its effect on the slabs is untested.", "warnings": ["Nothing tests how far the two crystals would react in time, or whether this interface could be grown. Other faces, endings or oxygen contents can give very different values."], "substrate": {"formula": "CuInO2", "space_group": "R-3m", "lattice_lengths_A": [3.299, 3.299, 17.358], "face": "(01-12)", "cells_in_the_ending": 1, "outer_planes_before_relaxing": "O, CuIn at 0.6 Å, O at 1.1 Å, O at 2.7 Å", "on_the_relaxed_bare_face": "each element's outermost atom lies at a depth of 0.0 Å for O, 0.6 Å for Cu and 0.6 Å for In", "hse06_gap_eV": 1.69, "r2scan_rvv10_gap_without_spin_orbit_coupling_eV": 0.66, "spin_orbit_coupling_included": true, "bare_ionisation_energy_eV": 5.67, "bare_electron_affinity_eV": 3.98}, "film": {"formula": "ZnTe", "space_group": "F-43m", "lattice_lengths_A": [6.085, 6.085, 6.085], "face": "(110)", "cells_in_the_ending": 1, "outer_planes_before_relaxing": "ZnTe, ZnTe at 2.2 Å", "on_the_relaxed_bare_face": "each element's outermost atom lies at a depth of 0.0 Å for Te and 0.7 Å for Zn", "note": "The lattice lengths are the unstrained crystal's, and the bare levels the strained film's.", "hse06_gap_eV": 2.03, "r2scan_rvv10_gap_without_spin_orbit_coupling_eV": 1.83, "spin_orbit_coupling_included": true, "bare_ionisation_energy_eV": 5.38, "bare_electron_affinity_eV": 3.34}, "fit": "3 cells of ZnTe(110) on 4 of CuInO₂(01-12), with [001] along [01-1-1], in 80.4 Å² and 198 atoms; the film is strained by +2.2% and +0.1% in the plane and −0.5% along its normal", "values": {"valence_offset_eV": 0.82, "conduction_offset_eV": 1.17, "work_of_separation_J_per_m2": 0.86, "shortest_distance_across_A": 2.04, "interface_dipole_eV": 0.53, "alignment": "staggered (type II), with the lower conduction edge in CuInO₂ and the higher valence edge in ZnTe"}, "standard_errors": {}, "definitions": {"valence_offset_eV": "The film's valence edge less the substrate's.", "conduction_offset_eV": "The film's conduction edge less the substrate's.", "work_of_separation_J_per_m2": "The energy to part the interface into two relaxed slabs, with the film still strained.", "shortest_distance_across_A": "The shortest distance between an atom of the substrate and one of the film.", "interface_dipole_eV": "How far joining raises the film's levels against the substrate's, from where a common vacuum level puts them."}, "search": ["the learned potential PET-MAD, with D3's dispersion, relaxed 32 placings, and has a work of separation of 0.83 J/m² for this one", "CuInO₂ ends, before relaxing and in one cell of its face, in O, CuIn at 0.6 Å, O at 1.1 Å, O at 2.7 Å", "ZnTe ends, before relaxing and in one cell of its face, in ZnTe, ZnTe at 2.2 Å"], "other_endings": [], "bonding": "shortest distance across 2.04 Å (Zn–O, the film's atom first); contacts within 1.17 times their covalent radii and 0.7 Å of both atoms' shortest: Zn–O 5.0 per nm² at 2.04–2.19 Å, Zn–Cu 5.0 per nm² at 2.61–2.70 Å, Te–In 3.7 per nm² at 2.93–2.99 Å, Te–Cu 2.5 per nm² at 3.03 Å", "structure": {"cell_A": [[0.0, 6.091, 0.0], [-13.197, 0.0, 0.0], [0.0, 0.0, 56.0]], "symbols": "O Cu In O O Cu In O O Cu In O O Cu In O O Cu In O O Cu In O O Cu In O O Cu In O O Cu In O O Cu In O O Cu In O O Cu In O O Cu In O O Cu In O O Cu In O O Cu In O O Cu In O O Cu In O O Cu In O O Cu In O O Cu In O O Cu In O O Cu In O O Cu In O O Cu In O O Cu In O O Cu In O O Cu In O O Cu In O O Cu In O O Cu In O O Cu In O O Cu In O O Cu In O O Cu In O O Cu In O Zn Te Zn Te Zn Te Zn Te Zn Te Zn Te Zn Te Zn Te Zn Te Zn Te Zn Te Zn Te Zn Te Zn Te Zn Te Zn Te Zn Te Zn Te Zn Te Zn Te Zn Te Zn Te Zn Te Zn Te Zn Te Zn Te Zn Te", "substrate_atoms": 144, "positions_from_the_learned_potential_A": [[-6.6, 0.64, 7.14], [-6.6, 5.0, 7.74], [-8.25, 1.77, 7.74], [-6.6, 3.21, 8.16], [-8.25, 1.6, 9.89], [-8.25, 5.95, 10.45], [-6.6, 2.92, 10.35], [-8.25, 4.2, 10.95], [-6.6, 2.47, 12.5], [-6.6, 0.73, 13.07], [-8.25, 3.78, 13.07], [-6.6, 5.08, 13.64], [-8.25, 3.36, 15.21], [-8.25, 1.62, 15.78], [-6.6, 4.67, 15.78], [-8.25, 5.98, 16.36], [-6.6, 4.26, 17.93], [-6.6, 2.52, 18.5], [-8.25, 5.56, 18.5], [-6.6, 0.78, 19.07], [-8.25, 5.15, 20.64], [-8.25, 3.41, 21.21], [-6.6, 0.37, 21.21], [-8.25, 1.67, 21.79], [-6.6, 6.04, 23.35], [-6.6, 4.3, 23.93], [-8.25, 1.26, 23.93], [-9.9, 2.57, 24.5], [-8.25, 0.82, 26.02], [-8.24, 5.2, 26.64], [-6.57, 2.15, 26.58], [-8.25, 3.43, 27.11], [-6.65, 1.54, 28.6], [-9.76, 5.81, 29.06], [-8.25, 2.83, 29.19], [-9.72, 4.15, 29.93], [-3.3, 0.64, 7.14], [-3.3, 5.0, 7.74], [-4.95, 1.77, 7.74], [-3.3, 3.21, 8.16], [-4.95, 1.6, 9.89], [-4.95, 5.95, 10.45], [-3.3, 2.92, 10.35], [-4.95, 4.2, 10.95], [-3.3, 2.47, 12.5], [-3.3, 0.73, 13.07], [-4.95, 3.78, 13.07], [-3.3, 5.08, 13.64], [-4.95, 3.36, 15.21], [-4.95, 1.62, 15.78], [-3.3, 4.67, 15.78], [-4.95, 5.98, 16.36], [-3.3, 4.26, 17.93], [-3.3, 2.52, 18.5], [-4.95, 5.56, 18.5], [-3.3, 0.78, 19.07], [-4.95, 5.15, 20.64], [-4.95, 3.41, 21.21], [-3.3, 0.37, 21.21], [-4.95, 1.67, 21.79], [-3.3, 6.04, 23.35], [-3.3, 4.3, 23.93], [-4.95, 1.26, 23.93], [-6.6, 2.57, 24.5], [-4.92, 0.82, 26.06], [-4.94, 5.2, 26.76], [-3.3, 2.19, 26.67], [-4.98, 3.45, 27.32], [-3.34, 1.63, 28.74], [-6.74, 5.81, 29.06], [-5.03, 2.84, 29.5], [-6.78, 4.15, 29.93], [-0.0, 0.64, 7.14], [-13.2, 5.0, 7.74], [-1.65, 1.77, 7.74], [-13.2, 3.21, 8.16], [-1.65, 1.6, 9.89], [-1.65, 5.95, 10.45], [-0.0, 2.92, 10.35], [-1.65, 4.2, 10.95], [-0.0, 2.47, 12.5], [-0.0, 0.73, 13.07], [-1.65, 3.78, 13.07], [-0.0, 5.08, 13.64], [-1.65, 3.36, 15.21], [-1.65, 1.62, 15.78], [-0.0, 4.67, 15.78], [-1.65, 5.98, 16.36], [-0.0, 4.26, 17.93], [-0.0, 2.52, 18.5], [-1.65, 5.56, 18.5], [-0.0, 0.78, 19.07], [-1.65, 5.15, 20.64], [-1.65, 3.41, 21.21], [-0.0, 0.37, 21.21], [-1.65, 1.67, 21.79], [-0.0, 6.04, 23.35], [-0.0, 4.3, 23.93], [-1.65, 1.26, 23.93], [-3.3, 2.57, 24.5], [-1.65, 0.86, 26.09], [-1.64, 5.25, 26.8], [-13.2, 2.19, 26.67], [-1.65, 3.48, 27.34], [-13.16, 1.63, 28.74], [-3.36, 5.88, 29.03], [-1.65, 2.92, 29.5], [-3.41, 4.23, 29.98], [-9.9, 0.64, 7.14], [-9.9, 5.0, 7.74], [-11.55, 1.77, 7.74], [-9.9, 3.21, 8.16], [-11.55, 1.6, 9.89], [-11.55, 5.95, 10.45], [-9.9, 2.92, 10.35], [-11.55, 4.2, 10.95], [-9.9, 2.47, 12.5], [-9.9, 0.73, 13.07], [-11.55, 3.78, 13.07], [-9.9, 5.08, 13.64], [-11.55, 3.36, 15.21], [-11.55, 1.62, 15.78], [-9.9, 4.67, 15.78], [-11.55, 5.98, 16.36], [-9.9, 4.26, 17.93], [-9.9, 2.52, 18.5], [-11.55, 5.56, 18.5], [-9.9, 0.78, 19.07], [-11.55, 5.15, 20.64], [-11.55, 3.41, 21.21], [-9.9, 0.37, 21.21], [-11.55, 1.67, 21.79], [-9.9, 6.04, 23.35], [-9.9, 4.3, 23.93], [-11.55, 1.26, 23.93], [-13.2, 2.57, 24.5], [-11.58, 0.82, 26.06], [-11.56, 5.2, 26.76], [-9.92, 2.15, 26.58], [-11.52, 3.45, 27.32], [-9.84, 1.53, 28.6], [-13.14, 5.87, 29.02], [-11.47, 2.84, 29.5], [-13.09, 4.23, 29.97], [-12.64, 6.01, 48.16], [-1.64, 1.11, 48.86], [-1.64, 2.49, 46.62], [-12.64, 3.99, 46.53], [-12.64, 5.56, 44.39], [-1.64, 0.97, 44.43], [-1.64, 2.5, 42.28], [-12.64, 4.0, 42.28], [-12.64, 5.54, 40.14], [-1.64, 0.95, 40.14], [-1.64, 2.5, 38.0], [-12.64, 4.0, 38.0], [-12.62, 5.56, 35.88], [-1.64, 0.91, 35.92], [-1.65, 2.5, 33.86], [-12.66, 3.98, 33.76], [-12.76, 5.44, 31.61], [-1.64, 1.01, 31.71], [-3.85, 6.01, 48.16], [-6.04, 1.11, 48.86], [-6.04, 2.49, 46.62], [-3.84, 3.99, 46.53], [-3.84, 5.56, 44.39], [-6.04, 0.97, 44.43], [-6.04, 2.5, 42.28], [-3.84, 4.0, 42.28], [-3.84, 5.54, 40.14], [-6.04, 0.95, 40.14], [-6.04, 2.5, 38.0], [-3.84, 4.0, 38.0], [-3.86, 5.56, 35.88], [-6.06, 0.94, 35.87], [-6.03, 2.49, 33.75], [-3.83, 3.98, 33.76], [-3.73, 5.44, 31.61], [-5.89, 0.95, 31.63], [-8.24, 6.01, 48.16], [-10.44, 1.11, 48.86], [-10.44, 2.49, 46.62], [-8.24, 3.99, 46.53], [-8.24, 5.56, 44.39], [-10.44, 0.97, 44.43], [-10.44, 2.5, 42.28], [-8.24, 4.0, 42.28], [-8.24, 5.54, 40.14], [-10.44, 0.95, 40.14], [-10.44, 2.5, 38.0], [-8.24, 4.0, 38.0], [-8.24, 5.51, 35.81], [-10.42, 0.94, 35.87], [-10.46, 2.49, 33.75], [-8.25, 3.98, 33.59], [-8.25, 5.2, 31.22], [-10.6, 0.95, 31.63]], "relaxed_positions_A": [[-6.6, 0.64, 7.14], [-6.6, 5.0, 7.74], [-8.25, 1.77, 7.74], [-6.6, 3.21, 8.16], [-8.25, 1.6, 9.89], [-8.25, 5.95, 10.45], [-6.6, 2.92, 10.35], [-8.25, 4.2, 10.95], [-6.6, 2.47, 12.5], [-6.6, 0.73, 13.07], [-8.25, 3.78, 13.07], [-6.6, 5.08, 13.64], [-8.25, 3.36, 15.21], [-8.25, 1.62, 15.78], [-6.6, 4.67, 15.78], [-8.25, 5.98, 16.36], [-6.6, 4.26, 17.93], [-6.6, 2.52, 18.5], [-8.25, 5.56, 18.5], [-6.6, 0.78, 19.07], [-8.25, 5.15, 20.64], [-8.25, 3.41, 21.21], [-6.6, 0.37, 21.21], [-8.25, 1.67, 21.79], [-6.6, 6.04, 23.35], [-6.6, 4.3, 23.93], [-8.25, 1.26, 23.93], [-9.9, 2.57, 24.5], [-8.25, 0.83, 26.03], [-8.25, 5.2, 26.65], [-6.57, 2.15, 26.58], [-8.25, 3.44, 27.12], [-6.65, 1.54, 28.61], [-9.74, 5.81, 29.03], [-8.25, 2.83, 29.19], [-9.72, 4.16, 29.93], [-3.3, 0.64, 7.14], [-3.3, 5.0, 7.74], [-4.95, 1.77, 7.74], [-3.3, 3.21, 8.16], [-4.95, 1.6, 9.89], [-4.95, 5.95, 10.45], [-3.3, 2.92, 10.35], [-4.95, 4.2, 10.95], [-3.3, 2.47, 12.5], [-3.3, 0.73, 13.07], [-4.95, 3.78, 13.07], [-3.3, 5.08, 13.64], [-4.95, 3.36, 15.21], [-4.95, 1.62, 15.78], [-3.3, 4.67, 15.78], [-4.95, 5.98, 16.36], [-3.3, 4.26, 17.93], [-3.3, 2.52, 18.5], [-4.95, 5.56, 18.5], [-3.3, 0.78, 19.07], [-4.95, 5.15, 20.64], [-4.95, 3.41, 21.21], [-3.3, 0.37, 21.21], [-4.95, 1.67, 21.79], [-3.3, 6.04, 23.35], [-3.3, 4.3, 23.93], [-4.95, 1.26, 23.93], [-6.6, 2.57, 24.5], [-4.92, 0.83, 26.06], [-4.94, 5.21, 26.76], [-3.3, 2.2, 26.67], [-4.97, 3.46, 27.32], [-3.34, 1.63, 28.74], [-6.76, 5.81, 29.03], [-5.03, 2.85, 29.48], [-6.78, 4.16, 29.93], [-0.0, 0.64, 7.14], [-13.2, 5.0, 7.74], [-1.65, 1.77, 7.74], [-13.2, 3.21, 8.16], [-1.65, 1.6, 9.89], [-1.65, 5.95, 10.45], [-0.0, 2.92, 10.35], [-1.65, 4.2, 10.95], [0.0, 2.47, 12.5], [0.0, 0.73, 13.07], [-1.65, 3.78, 13.07], [0.0, 5.08, 13.64], [-1.65, 3.36, 15.21], [-1.65, 1.62, 15.78], [0.0, 4.67, 15.78], [-1.65, 5.98, 16.36], [0.0, 4.26, 17.93], [0.0, 2.52, 18.5], [-1.65, 5.56, 18.5], [0.0, 0.78, 19.07], [-1.65, 5.15, 20.64], [-1.65, 3.41, 21.21], [0.0, 0.37, 21.21], [-1.65, 1.67, 21.79], [0.0, 6.04, 23.35], [0.0, 4.3, 23.93], [-1.65, 1.26, 23.93], [-3.3, 2.57, 24.5], [-1.65, 0.87, 26.09], [-1.65, 5.25, 26.79], [-13.2, 2.2, 26.67], [-1.65, 3.49, 27.35], [-13.16, 1.63, 28.74], [-3.36, 5.88, 29.04], [-1.65, 2.92, 29.49], [-3.4, 4.23, 29.98], [-9.9, 0.64, 7.14], [-9.9, 5.0, 7.74], [-11.55, 1.77, 7.74], [-9.9, 3.21, 8.16], [-11.55, 1.6, 9.89], [-11.55, 5.95, 10.45], [-9.9, 2.92, 10.35], [-11.55, 4.2, 10.95], [-9.9, 2.47, 12.5], [-9.9, 0.73, 13.07], [-11.55, 3.78, 13.07], [-9.9, 5.08, 13.64], [-11.55, 3.36, 15.21], [-11.55, 1.62, 15.78], [-9.9, 4.67, 15.78], [-11.55, 5.98, 16.36], [-9.9, 4.26, 17.93], [-9.9, 2.52, 18.5], [-11.55, 5.56, 18.5], [-9.9, 0.78, 19.07], [-11.55, 5.15, 20.64], [-11.55, 3.41, 21.21], [-9.9, 0.37, 21.21], [-11.55, 1.67, 21.79], [-9.9, 6.04, 23.35], [-9.9, 4.3, 23.93], [-11.55, 1.26, 23.93], [-13.2, 2.57, 24.5], [-11.58, 0.83, 26.06], [-11.55, 5.21, 26.76], [-9.92, 2.15, 26.58], [-11.52, 3.46, 27.32], [-9.85, 1.54, 28.61], [-13.13, 5.88, 29.04], [-11.47, 2.85, 29.48], [-13.09, 4.23, 29.98], [-12.65, 6.03, 48.17], [-1.65, 1.13, 48.88], [-1.65, 2.5, 46.64], [-12.65, 4.01, 46.55], [-12.64, 5.57, 44.41], [-1.65, 0.98, 44.45], [-1.65, 2.51, 42.3], [-12.64, 4.01, 42.3], [-12.64, 5.56, 40.16], [-1.65, 0.97, 40.16], [-1.65, 2.51, 38.02], [-12.64, 4.01, 38.02], [-12.62, 5.57, 35.88], [-1.65, 0.93, 35.94], [-1.65, 2.51, 33.87], [-12.66, 3.99, 33.78], [-12.76, 5.45, 31.59], [-1.65, 1.02, 31.73], [-3.85, 6.03, 48.17], [-6.05, 1.13, 48.88], [-6.05, 2.5, 46.64], [-3.85, 4.01, 46.55], [-3.84, 5.57, 44.41], [-6.04, 0.98, 44.45], [-6.04, 2.51, 42.3], [-3.85, 4.01, 42.3], [-3.84, 5.56, 40.16], [-6.04, 0.97, 40.16], [-6.04, 2.51, 38.02], [-3.85, 4.01, 38.02], [-3.87, 5.57, 35.88], [-6.07, 0.96, 35.89], [-6.03, 2.5, 33.75], [-3.83, 3.99, 33.78], [-3.73, 5.45, 31.59], [-5.89, 0.96, 31.64], [-8.25, 6.03, 48.17], [-10.45, 1.13, 48.88], [-10.45, 2.5, 46.64], [-8.25, 4.01, 46.55], [-8.24, 5.57, 44.41], [-10.44, 0.98, 44.45], [-10.44, 2.51, 42.3], [-8.24, 4.01, 42.3], [-8.24, 5.56, 40.16], [-10.44, 0.97, 40.16], [-10.44, 2.51, 38.02], [-8.24, 4.01, 38.02], [-8.24, 5.52, 35.81], [-10.42, 0.96, 35.89], [-10.46, 2.5, 33.75], [-8.25, 4.01, 33.6], [-8.25, 5.19, 31.19], [-10.6, 0.96, 31.64]], "largest_force_eV_per_A": 0.046}, "run_times": ["structure search with the learned potential PET-MAD and D3 (198 atoms): 302 s on 16 vCPUs (AMD EPYC).", "r²SCAN+rVV10 potentials and edges of a bulk crystal in our DFT code, 2 runs (2 to 4 atoms): 4 to 5 s each on 16 vCPUs (AMD EPYC).", "HSE06 band edges of a bulk crystal in our DFT code, 2 runs (2 to 4 atoms): 9 to 26 s each on 16 vCPUs (AMD EPYC, Intel Xeon).", "r²SCAN+rVV10 relaxation of a slab in our DFT code, 3 runs (54 to 198 atoms): 54 to 599 s each on 16 vCPUs (AMD EPYC).", "r²SCAN+rVV10 single point of a slab in our DFT code, 3 runs (54 to 198 atoms): 61 to 433 s each on 16 vCPUs (AMD EPYC, Intel Xeon)."]}